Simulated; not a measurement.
{"material": "amorphous Si₇₃Sc₂₀Ta₇ oxide", "family": "silicate, aluminate and oxynitride glasses", "design": {"Al": 0, "Mg": 0, "Sr": 0, "La": 0, "Y": 0, "Sc": 20, "Ta": 7, "Ti": 0, "nitrogen": 0}, "nominal_atomic_percent": {"Si": 24.87, "Sc": 6.81, "Ta": 2.38, "O": 65.93}, "method": "One small cell of this glass, which a learned potential quenched from the melt. r²SCAN in the DFT code relaxed the atoms without spin, in a cell whose volume the potential had set, and HSE06 was run on the result. A gap lies between a cell's highest filled and lowest empty levels at Γ, so tail and defect states count. The formation energy is from the elements' crystals and O₂ and N₂ molecules, with no correction. The quench is many orders of magnitude faster than any real melt's, and the glass has no hydrogen or pores, so a deposited film may be denser or lighter. This composition may crystallise or unmix when it is really melted.", "check_against_measurements": "None of these values has been checked against measurements.", "atoms_in_the_cell": {"O": 54, "Sc": 6, "Si": 20, "Ta": 2}, "shows_crystalline_order": false, "formation_energy_ev_per_atom": -3.031, "r2scan_gap_ev": 3.844, "hse06_gap_ev": 5.034, "relaxation": {"converged": true, "steps": 9, "energy_change_ev": -0.154, "largest_force_left_ev_per_angstrom": 0.017}, "structure_from_the_learned_potential": {"cubic_cell_side_angstrom": 10.702, "positions_angstrom": {"O": [[5.849, 0.671, 2.801], [1.542, 2.338, 3.381], [2.858, 3.056, 7.306], [1.507, 6.462, 9.352], [10.504, 3.763, 5.594], [8.038, 4.496, 1.909], [5.046, 8.342, 6.363], [5.848, 4.936, 10.613], [4.739, 1.277, 7.499], [6.34, 8.583, 8.74], [4.602, 6.566, 4.361], [10.221, 7.661, 8.171], [8.577, 8.678, 10.093], [5.537, 4.154, 3.056], [4.347, 6.21, 1.707], [3.551, 4.235, 5.213], [0.075, 5.051, 7.803], [6.448, 8.534, 4.188], [1.55, 1.01, 1.203], [10.045, 1.12, 2.566], [4.118, 10.478, 0.889], [3.429, 5.651, 7.548], [9.183, 8.783, 4.471], [1.069, 1.407, 5.936], [2.361, 9.869, 5.993], [6.891, 6.606, 6.846], [7.56, 9.154, 6.511], [8.503, 2.874, 10.261], [1.54, 10.353, 3.486], [1.292, 7.964, 4.679], [9.524, 5.823, 9.989], [6.617, 10.04, 0.445], [2.203, 0.538, 8.146], [1.956, 4.921, 3.359], [8.277, 4.426, 6.965], [0.773, 9.668, 10.039], [0.009, 9.939, 7.199], [3.211, 4.444, 9.844], [7.714, 0.176, 4.533], [5.805, 1.891, 0.545], [6.436, 7.379, 0.348], [6.073, 1.939, 5.356], [4.085, 6.886, 9.837], [7.385, 5.072, 4.562], [9.052, 0.457, 9.141], [0.278, 3.687, 1.535], [5.402, 3.775, 7.125], [3.765, 8.971, 4.06], [3.214, 3.599, 1.805], [9.311, 6.449, 5.716], [7.637, 2.575, 3.38], [3.438, 1.868, 9.756], [9.795, 2.617, 7.955], [7.224, 1.998, 7.941]], "Sc": [[1.586, 3.151, 5.309], [2.506, 0.116, 10.536], [4.423, 3.291, 0.201], [7.931, 4.856, 10.619], [9.275, 2.655, 1.637], [10.385, 8.036, 5.811]], "Si": [[3.889, 4.294, 6.807], [1.661, 3.656, 2.329], [9.852, 3.961, 7.035], [6.738, 1.31, 3.992], [7.153, 4.166, 3.258], [7.948, 5.684, 5.976], [7.747, 9.311, 4.862], [6.957, 8.73, 10.26], [0.934, 0.906, 2.671], [5.571, 0.415, 1.165], [3.338, 1.727, 8.17], [3.001, 5.853, 9.146], [2.215, 9.255, 4.483], [5.961, 2.228, 6.958], [5.129, 6.382, 0.277], [4.961, 8.119, 4.738], [8.595, 1.993, 8.846], [1.339, 0.109, 6.786], [10.65, 6.23, 8.899], [6.449, 8.149, 7.177]], "Ta": [[9.989, 9.48, 9.06], [3.938, 5.17, 3.284]]}}, "structure_relaxed_by_dft": {"cubic_cell_side_angstrom": 10.702, "positions_angstrom": {"O": [[5.846, 0.607, 2.834], [1.571, 2.345, 3.384], [2.846, 3.038, 7.285], [1.506, 6.432, 9.39], [10.544, 3.812, 5.586], [8.046, 4.476, 1.935], [5.056, 8.368, 6.341], [5.861, 4.92, 10.649], [4.729, 1.261, 7.516], [6.316, 8.563, 8.73], [4.618, 6.609, 4.335], [10.249, 7.659, 8.179], [8.559, 8.708, 10.07], [5.521, 4.147, 3.024], [4.33, 6.201, 1.691], [3.554, 4.265, 5.209], [0.084, 5.074, 7.787], [6.492, 8.556, 4.196], [1.505, 1.029, 1.185], [10.052, 1.155, 2.6], [4.071, 10.463, 0.918], [3.41, 5.636, 7.551], [9.254, 8.87, 4.482], [1.008, 1.407, 5.936], [2.397, 9.931, 5.96], [6.85, 6.586, 6.834], [7.608, 9.092, 6.52], [8.494, 2.885, 10.255], [1.546, 10.353, 3.473], [1.346, 7.968, 4.691], [9.497, 5.811, 9.958], [6.563, 10.022, 0.433], [2.17, 0.55, 8.14], [1.977, 4.941, 3.337], [8.288, 4.436, 6.943], [0.741, 9.646, 10.035], [0.035, 9.92, 7.186], [3.218, 4.413, 9.834], [7.726, 0.199, 4.588], [5.766, 1.867, 0.6], [6.429, 7.37, 0.332], [6.038, 1.927, 5.363], [4.09, 6.859, 9.831], [7.354, 5.057, 4.566], [9.095, 0.495, 9.14], [0.297, 3.681, 1.538], [5.376, 3.754, 7.149], [3.799, 9.014, 4.036], [3.228, 3.605, 1.812], [9.272, 6.46, 5.69], [7.601, 2.561, 3.389], [3.449, 1.819, 9.767], [9.791, 2.655, 7.938], [7.221, 1.994, 7.94]], "Sc": [[1.59, 3.115, 5.323], [2.485, 0.119, 10.558], [4.423, 3.271, 0.212], [7.941, 4.871, 10.647], [9.319, 2.656, 1.642], [10.399, 8.013, 5.788]], "Si": [[3.88, 4.288, 6.801], [1.682, 3.663, 2.332], [9.86, 3.992, 7.015], [6.728, 1.289, 4.012], [7.132, 4.148, 3.262], [7.926, 5.693, 5.97], [7.798, 9.321, 4.88], [6.947, 8.728, 10.249], [0.943, 0.916, 2.683], [5.534, 0.39, 1.191], [3.32, 1.717, 8.177], [2.997, 5.82, 9.157], [2.244, 9.268, 4.477], [5.943, 2.212, 6.968], [5.134, 6.366, 0.271], [4.991, 8.165, 4.717], [8.608, 2.008, 8.832], [1.336, 0.116, 6.771], [10.654, 6.229, 8.904], [6.446, 8.139, 7.169]], "Ta": [[9.987, 9.476, 9.022], [3.941, 5.199, 3.291]]}}, "run_times": ["a learned potential's quench at 7 K/ps in LAMMPS, 4 melts to a run, 4 runs (399 to 402 atoms): 4,082 to 4,164 s each on 4 vCPUs (Intel Xeon).", "a learned potential's quench of 6 small cells in LAMMPS (82 atoms): 218 s on 4 vCPUs (AMD EPYC).", "r²SCAN relaxation, 6 runs (77 to 82 atoms): 35 to 86 s each on 16 vCPUs (AMD EPYC, Intel Xeon).", "r²SCAN single point, 6 runs (77 to 82 atoms): 6 to 12 s each on 16 vCPUs (AMD EPYC, Intel Xeon).", "HSE06 single point, 6 runs (77 to 82 atoms): 13 to 29 s each on 16 vCPUs (AMD EPYC, Intel Xeon)."]}